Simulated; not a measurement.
{"material": "P6₃/mmc MoS₂(0001) on Fm-3m CaF₂(111)", "family": "junctions of semiconductors and insulators", "design": {"substrate": "CaF2", "film": "MoS2", "fit": 1}, "method": "One abrupt interface between two stoichiometric slabs in vacuum, at 0 K, with the film strained to the substrate. Indices are on the axes of each space group's standard setting. Each crystal was relaxed beforehand in r²SCAN+rVV10 in VASP. The learned potential PET-MAD ranked its faces and endings, and with D3 chose the arrangement, and but for magnetic metals and some other magnets set the film's thinning and inner displacements and each slab's far face, which DFT holds as they are. r²SCAN+rVV10 in our DFT code (PAW, 480 eV, dipole correction) relaxed up to 6 Å on each side of the interface, and the same atoms of each slab alone, for up to three pairs of endings. The values are those of the pair with the highest work of separation less the cost of its two cuts, which is the potential's less what the bare slabs gain in DFT. Band edges are those of the unstrained bulk crystals in HSE06, plus any spin–orbit shift from r²SCAN in VASP, lined up by the atoms' potentials in each slab's middle, and followed to the interface along any field there.", "check_against_measurements": {"summary": "The valence offsets were compared with published measurements on 103 pairs, whatever face was measured, and the conduction offsets on 40, many of them derived from measured gaps. They were 0.91 and 0.93 eV off (root mean square). Half of the valence offsets were within 0.38 eV, but 19 missed by over 1 eV, and the worst by 3.9 eV. Sorted afterwards, those with a face that is said to be made neutral by a partly filled plane, or with a warning of a field, did no better than predicting no change, and those with a gap of over 6 eV were about 1.2 eV off. The work and the dipole are unchecked. About a fifth of the library was added after this comparison: most of its magnets, ordered alloys and semimetals, every crystal of over 24 atoms, and those with Pr, Nd or a noble gas.", "properties": {"valence offset": {"bar": "missed, with a mean error in a change of 0.92 eV, against a bar of 0.35 and 1.76 for predicting no change", "least_change_taken_as_resolved": "0.95 eV"}, "conduction offset": {"bar": "missed, with a mean error in a change of 0.70 eV, against a bar of 0.35 and 1.42 for predicting no change", "least_change_taken_as_resolved": "0.95 eV"}}}, "known_limit": "Our DFT code often warns that a k-mesh, which is shifted off Γ, lacks the crystal's symmetry. For 107 bulk crystals with that warning, the HSE06 gaps were within 0.1 eV of VASP's. Its effect on the slabs is untested.", "warnings": ["Nothing tests how far the two crystals would react in time, or whether this interface could be grown. Other faces, endings or oxygen contents can give very different values."], "caution": "Some of these results are doubtful; see the notes after them.", "substrate": {"formula": "CaF2", "space_group": "Fm-3m", "lattice_lengths_A": [5.427, 5.427, 5.427], "face": "(111)", "cells_in_the_ending": 1, "outer_planes_before_relaxing": "F, Ca at 0.8 Å, F at 1.6 Å", "on_the_relaxed_bare_face": "each element's outermost atom lies at a depth of 0.0 Å for F and 0.8 Å for Ca", "hse06_gap_eV": 9.49, "r2scan_rvv10_gap_without_spin_orbit_coupling_eV": 7.94, "spin_orbit_coupling_included": false, "bare_ionisation_energy_eV": 9.66, "bare_electron_affinity_eV": 0.16}, "film": {"formula": "MoS2", "space_group": "P6_3/mmc", "lattice_lengths_A": [3.175, 3.175, 12.402], "face": "(0001)", "cells_in_the_ending": 1, "outer_planes_before_relaxing": "S, Mo at 1.6 Å", "on_the_relaxed_bare_face": "each element's outermost atom lies at a depth of 0.0 Å for S and 1.5 Å for Mo", "note": "The lattice lengths are the unstrained crystal's, and the bare levels the strained film's.", "hse06_gap_eV": 1.45, "r2scan_rvv10_gap_without_spin_orbit_coupling_eV": 1.01, "spin_orbit_coupling_included": true, "bare_ionisation_energy_eV": 5.95, "bare_electron_affinity_eV": 4.51}, "fit": "4 cells of MoS₂(0001) on 3 of CaF₂(111), with [2-1-10] along [1-21], in 38.3 Å² and 102 atoms; the film is strained by +4.7% and +4.7% in the plane and −1.9% along its normal", "values": {"valence_offset_eV": 3.85, "conduction_offset_eV": -4.2, "work_of_separation_J_per_m2": 0.24, "shortest_distance_across_A": 3.02, "interface_dipole_eV": 0.14, "alignment": "straddling (type I), with the lower conduction edge in MoS₂ and the higher valence edge in MoS₂"}, "standard_errors": {}, "definitions": {"valence_offset_eV": "The film's valence edge less the substrate's.", "conduction_offset_eV": "The film's conduction edge less the substrate's.", "work_of_separation_J_per_m2": "The energy to part the interface into two relaxed slabs, with the film still strained.", "shortest_distance_across_A": "The shortest distance between an atom of the substrate and one of the film.", "interface_dipole_eV": "How far joining raises the film's levels against the substrate's, from where a common vacuum level puts them."}, "search": ["the learned potential PET-MAD, with D3's dispersion, relaxed 32 placings, and has a work of separation of 0.32 J/m² for this one", "CaF₂ ends, before relaxing and in one cell of its face, in F, Ca at 0.8 Å, F at 1.6 Å", "MoS₂ ends, before relaxing and in one cell of its face, in S, Mo at 1.6 Å"], "other_endings": [], "bonding": "shortest distance across 3.02 Å (S–F, the film's atom first); contacts within 1.17 times their covalent radii and 0.7 Å of both atoms' shortest: none", "structure": {"cell_A": [[0.0, 6.647, 0.0], [-5.756, -3.323, 0.0], [0.0, 0.0, 56.0]], "symbols": "F Ca F F Ca F F Ca F F Ca F F Ca F F Ca F F Ca F F Ca F F Ca F F Ca F F Ca F F Ca F F Ca F F Ca F F Ca F F Ca F F Ca F F Ca F S Mo S S Mo S S Mo S S Mo S S Mo S S Mo S S Mo S S Mo S S Mo S S Mo S S Mo S S Mo S S Mo S S Mo S S Mo S S Mo S", "substrate_atoms": 54, "positions_from_the_learned_potential_A": [[-3.83, 0.0, 7.3], [-1.92, 1.11, 8.11], [-3.83, 2.22, 8.9], [-1.92, 1.11, 10.44], [-3.84, 2.21, 11.23], [-3.84, -0.0, 12.01], [-3.84, 2.22, 13.58], [-3.84, 0.0, 14.37], [-1.92, 1.11, 15.15], [-3.84, 0.0, 16.72], [-1.92, 1.11, 17.5], [-3.84, 2.22, 18.28], [-1.92, 1.11, 19.86], [-3.83, 2.22, 20.64], [-3.84, 0.0, 21.43], [-3.83, 2.21, 22.98], [-3.84, 0.0, 23.76], [-1.92, 1.09, 24.57], [-5.75, 3.33, 7.3], [-3.84, 4.43, 8.11], [-5.75, -1.11, 8.9], [-3.84, 4.43, 10.44], [-0.0, 2.21, 11.23], [-5.76, 3.32, 12.01], [-5.76, -1.11, 13.58], [0.0, 0.0, 14.37], [-3.84, 4.43, 15.15], [0.0, 0.0, 16.72], [-3.84, 4.43, 17.5], [-5.76, -1.11, 18.28], [-3.83, 4.43, 19.86], [-5.75, -1.11, 20.64], [-5.75, 3.33, 21.43], [-5.75, -1.11, 22.98], [-5.75, 3.32, 23.76], [-3.81, 4.44, 24.56], [-1.91, 3.33, 7.3], [-5.75, 1.11, 8.11], [-1.91, 5.54, 8.9], [-5.76, 1.11, 10.44], [-1.92, -1.11, 11.23], [-1.92, 3.32, 12.01], [-1.92, 5.54, 13.58], [-1.92, 3.32, 14.37], [-5.76, 1.11, 15.15], [-1.92, 3.32, 16.72], [-5.76, 1.11, 17.5], [-1.92, 5.54, 18.28], [-5.75, 1.11, 19.86], [-1.91, 5.54, 20.64], [-1.92, 3.32, 21.43], [-1.91, 5.54, 22.97], [-1.91, 3.32, 23.76], [-0.0, 4.44, 24.58], [-3.48, -1.11, 48.7], [-4.44, 0.55, 47.19], [-3.48, -1.11, 45.67], [-4.44, 0.54, 42.63], [-3.48, -1.12, 41.11], [-4.44, 0.54, 39.6], [-3.48, -1.12, 36.54], [-4.44, 0.55, 35.03], [-3.48, -1.11, 33.51], [-4.46, 0.56, 30.46], [-3.5, -1.11, 28.94], [-4.46, 0.55, 27.43], [-3.48, 2.21, 48.7], [-4.44, 3.87, 47.19], [-3.48, 2.22, 45.67], [-4.44, 3.87, 42.63], [-3.48, 2.21, 41.11], [-4.44, 3.87, 39.6], [-3.48, 2.21, 36.54], [-4.44, 3.87, 35.03], [-3.48, 2.21, 33.51], [-4.47, 3.88, 30.46], [-3.51, 2.22, 28.95], [-4.48, 3.87, 27.44], [-0.6, 0.55, 48.7], [-1.56, 2.21, 47.19], [-0.6, 0.55, 45.67], [-1.56, 2.21, 42.63], [-0.6, 0.55, 41.11], [-1.56, 2.21, 39.6], [-0.6, 0.54, 36.54], [-1.56, 2.21, 35.03], [-0.6, 0.55, 33.51], [-1.58, 2.22, 30.46], [-0.63, 0.56, 28.95], [-1.59, 2.23, 27.44], [-0.6, 3.87, 48.7], [-1.56, 5.54, 47.19], [-0.6, 3.88, 45.67], [-1.56, 5.53, 42.63], [-0.6, 3.87, 41.11], [-1.56, 5.53, 39.6], [-0.6, 3.87, 36.54], [-1.56, 5.53, 35.03], [-0.6, 3.87, 33.51], [-1.59, 5.54, 30.46], [-0.62, 3.88, 28.94], [-1.59, 5.54, 27.43]], "relaxed_positions_A": [[-3.83, 0.0, 7.3], [-1.92, 1.11, 8.11], [-3.83, 2.22, 8.9], [-1.92, 1.11, 10.44], [-3.84, 2.21, 11.23], [-3.84, -0.0, 12.01], [-3.84, 2.22, 13.58], [-3.84, 0.0, 14.37], [-1.92, 1.11, 15.15], [-3.84, 0.0, 16.72], [-1.92, 1.11, 17.5], [-3.84, 2.22, 18.28], [-1.92, 1.11, 19.85], [-3.84, 2.22, 20.63], [-3.84, 0.0, 21.42], [-3.84, 2.21, 22.97], [-3.83, 0.0, 23.75], [-1.92, 1.09, 24.54], [-5.75, 3.33, 7.3], [-3.84, 4.43, 8.11], [-5.75, -1.11, 8.9], [-3.84, 4.43, 10.44], [-0.0, 2.21, 11.23], [-5.76, 3.32, 12.01], [-5.76, -1.11, 13.58], [0.0, 0.0, 14.37], [-3.84, 4.43, 15.15], [0.0, 0.0, 16.72], [-3.84, 4.43, 17.5], [-5.76, -1.11, 18.28], [-3.84, 4.43, 19.85], [-5.75, -1.11, 20.63], [-5.75, 3.33, 21.42], [-5.76, -1.11, 22.97], [-5.76, 3.32, 23.75], [-3.82, 4.44, 24.52], [-1.91, 3.33, 7.3], [-5.75, 1.11, 8.11], [-1.91, 5.54, 8.9], [-5.76, 1.11, 10.44], [-1.92, -1.11, 11.23], [-1.92, 3.32, 12.01], [-1.92, 5.54, 13.58], [-1.92, 3.32, 14.37], [-5.76, 1.11, 15.15], [-1.92, 3.32, 16.72], [-5.76, 1.11, 17.5], [-1.92, 5.54, 18.28], [-5.76, 1.11, 19.85], [-1.92, 5.54, 20.63], [-1.92, 3.32, 21.42], [-1.91, 5.54, 22.95], [-1.91, 3.32, 23.75], [-0.01, 4.44, 24.55], [-3.5, -1.1, 48.69], [-4.46, 0.56, 47.18], [-3.5, -1.1, 45.66], [-4.46, 0.55, 42.62], [-3.5, -1.11, 41.1], [-4.46, 0.55, 39.59], [-3.5, -1.11, 36.54], [-4.46, 0.56, 35.02], [-3.5, -1.1, 33.5], [-4.46, 0.55, 30.42], [-3.5, -1.11, 28.91], [-4.45, 0.55, 27.4], [-3.5, 2.22, 48.69], [-4.46, 3.88, 47.18], [-3.5, 2.23, 45.66], [-4.46, 3.88, 42.62], [-3.5, 2.22, 41.1], [-4.46, 3.88, 39.59], [-3.5, 2.22, 36.54], [-4.46, 3.88, 35.02], [-3.5, 2.22, 33.5], [-4.47, 3.88, 30.43], [-3.5, 2.22, 28.91], [-4.48, 3.87, 27.41], [-0.62, 0.56, 48.69], [-1.58, 2.22, 47.18], [-0.63, 0.56, 45.66], [-1.58, 2.22, 42.62], [-0.63, 0.56, 41.1], [-1.58, 2.22, 39.59], [-0.63, 0.55, 36.54], [-1.58, 2.22, 35.02], [-0.62, 0.56, 33.5], [-1.58, 2.23, 30.42], [-0.63, 0.56, 28.91], [-1.58, 2.23, 27.4], [-0.62, 3.88, 48.69], [-1.58, 5.55, 47.18], [-0.63, 3.89, 45.66], [-1.58, 5.54, 42.62], [-0.63, 3.88, 41.1], [-1.58, 5.54, 39.59], [-0.63, 3.88, 36.54], [-1.58, 5.54, 35.02], [-0.62, 3.88, 33.5], [-1.59, 5.54, 30.42], [-0.62, 3.88, 28.91], [-1.59, 5.54, 27.4]], "largest_force_eV_per_A": 0.056}, "notes_on_the_results": {"warnings": ["Alone, the slab of MoS₂ has states deep in its gap, as a face that isn't fully reconstructed does. Its bare levels, the dipole and the work may therefore be far from a real surface's, and so may the line-up where the crystals hardly bond."]}, "run_times": ["structure search with the learned potential PET-MAD and D3 (102 atoms): 115 s on 16 vCPUs (Intel Xeon).", "r²SCAN+rVV10 potentials and edges of a bulk crystal in our DFT code, 2 runs (3 to 6 atoms): 5 to 9 s each on 16 vCPUs (Intel Xeon).", "HSE06 band edges of a bulk crystal in our DFT code, 2 runs (3 to 6 atoms): 5 to 6 s each on 16 vCPUs (AMD EPYC, Intel Xeon).", "r²SCAN+rVV10 relaxation of a slab in our DFT code, 3 runs (48 to 102 atoms): 82 to 446 s each on 16 vCPUs (AMD EPYC, Intel Xeon).", "r²SCAN+rVV10 single point of a slab in our DFT code, 3 runs (48 to 102 atoms): 21 to 162 s each on 16 vCPUs (AMD EPYC, Intel Xeon)."]}